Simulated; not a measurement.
{"formula": "Mg2AuIn8", "space_group": "P4/mmm", "property": "orbital make-up of the electronic states", "method": {"name": "r²SCAN, with Löwdin's projections of the states", "program": "our DFT code", "known_error": "In our tests on 61 crystals, our DFT code and VASP agreed within 0.05 eV on a centre and 1 point on a share nine times in ten, but another choice of orbitals often changes a share by 10 to 60% of itself, and typically moves a centre by 0.1 eV, or by 0.3 for an early metal's d and 0.7 for a metal's p."}, "notes": ["Our DFT code projects the states on free atoms' orbitals, made orthogonal by Löwdin's method, and our own script averages over energy, so counts and shares are approximate.", "A shell's centre is the mean energy of the middle 80% of its filled states, over all its element's atoms, and its marks are the means around their 10% and 90% points. Its count includes its share of the bonds, so a formally empty shell has one too.", "Energies are from the Fermi level, and states are counted down to −12 eV, or −17 for In 5s and In 5p. A shell may have gaps between its marks, so its centre is a mean and needn't be a level. Weight in a distant band can pull a mark far out, and the centre too.", "Densities of states are of both spins, and are converged to about 5%, except beside narrow peaks and in dips. Those at the Fermi level are averaged over about 0.1 eV, so beside a steep edge they take in its tail.", "The rest of the states lies in shells that aren't named, such as most elements' outer s, or in no orbital, as between the atoms. Most metals' empty p shells aren't projected on, so their neighbours' counts and shares take in part of that weight.", "These states are calculated without spin–orbit coupling, which would split Au 5d and In 5p."], "values": {"filled_shells": {"Au 5d": {"electrons_per_atom": 9.6, "centre_eV": -5.32, "lower_mark_eV": -6.2, "upper_mark_eV": -4.0}, "In 5s": {"electrons_per_atom": 1.3, "centre_eV": -5.13, "lower_mark_eV": -8.7, "upper_mark_eV": -1.1}, "In 5p": {"electrons_per_atom": 2.1, "centre_eV": -3.53, "lower_mark_eV": -7.6, "upper_mark_eV": -0.6}}, "states_at_the_fermi_level_per_eV_per_atom": 0.41, "mean_states_per_eV_per_atom_in_ranges_from_the_fermi_level": {"−1.5 to 0 eV": 0.38, "−0.3 to 0 eV": 0.39, "0 to 0.3 eV": 0.43, "0 to 1.5 eV": 0.43}, "shares_at_the_fermi_level_percent": {"In 5p": 60, "In 5s": 25, "Au 5d": 2, "the rest": 13}, "states_at_the_fermi_level_per_eV_per_atom_of_its_element": {"Au 5d": 0.097, "In 5s": 0.14, "In 5p": 0.34}}, "structure": {"cell": {"a": 4.595, "c": 12.622}, "sites": [["Mg", "2g", 0, 0, 0.3262], ["Au", "1a", 0, 0, 0], ["In", "2e", 0, 0.5, 0.5], ["In", "2h", 0.5, 0.5, 0.3128], ["In", "4i", 0, 0.5, 0.1365]], "relaxed_in": "r²SCAN", "starting_structure": "a guess, made by putting other elements into a known structure and scaling its cell"}, "ground_state": {"method": "r²SCAN", "program": "our DFT code", "energy_above_hull_meV_per_atom": 72, "magnetic_order": "none"}, "notes_on_the_results": {"notes": ["Within 1.5 eV of the Fermi level the density of states, per eV and atom and averaged over about 0.1 eV, is highest (0.48) at +1.30 eV. Within 1.5 eV of the Fermi level it is lowest (0.35) at −0.55 eV."]}, "run_times": {"this_property": ["Our DFT code, r²SCAN single point with density of states (11 atoms, 192 k-points, 1,176-point k-mesh for the density of states): 22 s on 16 vCPUs (AMD EPYC)."]}}